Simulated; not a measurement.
{"series": "Reactions of Ru(C2H5)Cp(CO) in the gas: oxidative addition", "what_changes": "the other molecule", "about": "These values are gathered from the members' own records, and the series may have further members that aren't given here. A pair of members is compared in the methods that have both. The methods disagree on it if two put it in opposite orders, each by more than any stated margin, and it's otherwise too close to tell if one is within that margin. Signs are counted likewise. A percentage is null where the mean size is within the margin. Agreement between methods doesn't show that they're right.", "quantities": [{"quantity": "the reaction's enthalpy at 298 K, in kJ/mol", "methods_and_checks": ["Single points in def2-TZVPD in PySCF, on ωB97X-D3(BJ) structures (or in a few cases ωB97X-V's) that the learned potential OrbMol-v2 proposed, with harmonic thermal terms. Each is one reaction of free molecules in the gas, which was listed by rule, and the pair may react faster in another way. Against measurements on small molecules, ωB97M-V missed three of our five marks. Its reaction enthalpies are off by 7 kJ/mol on average (8%) in 27 cases with no transition metal, which passed, and by 20 (24%) in 14 with one, which missed. Its 16 rates of abstraction are off threefold on average, which passed. Its 12 other rates are off twentyfold, and their changes between like cases by 106%, which missed. The worst are its only two of transition metals: Ti(NMe2)4 with NH3 is ten million times too slow, for no known reason, and Fe(CO)4 with H2, which changes spin, 20,000 times too fast. Its 20 activation energies are off by 7 kJ/mol (42%), which missed. In that order CCSD(T), which lacks that Ti case, is off by 6%, 16%, elevenfold, eightfold and 21%. Four more cases have no calculated rate. Nearly all the rates are of silanes and germanes, and none is of Mo, W, Ru, Rh or Ir, nor of an exchange between centres, a silylation, an addition to an oxo or a transfer of O."], "members": [{"member": "Ru(C2H5)Cp(CO) + CH3CH2I → Ru(C2H5)2CpI(CO) (Cp is cyclopentadienyl, C5H5)", "note": "Its own record has doubts.", "ωB97M-V": -38.1, "PW6B95-D3(BJ)": -39.3, "PBE0-D3(BJ)": -38.8, "r²SCAN-D4": -47.9}, {"member": "Ru(C2H5)Cp(CO) + CH3OH → RuH(C2H5)(CH3O)Cp(CO) (Cp is cyclopentadienyl, C5H5)", "note": "Its own record has doubts.", "ωB97M-V": 59.2, "PW6B95-D3(BJ)": 63.7, "PBE0-D3(BJ)": 58.8, "r²SCAN-D4": 27.2}, {"member": "Ru(C2H5)Cp(CO) + CH4 → RuH(C2H5)(CH3)Cp(CO) (Cp is cyclopentadienyl, C5H5)", "note": "Its own record has doubts.", "ωB97M-V": 63.1, "PW6B95-D3(BJ)": 72.9, "PBE0-D3(BJ)": 61.4, "r²SCAN-D4": 49.9}, {"member": "Ru(C2H5)Cp(CO) + Cl2 → Ru(C2H5)CpCl2(CO) (Cp is cyclopentadienyl, C5H5)", "note": "Its own record has doubts.", "ωB97M-V": -198.0, "PW6B95-D3(BJ)": -198.3, "PBE0-D3(BJ)": -196.3, "r²SCAN-D4": -219.2}, {"member": "Ru(C2H5)Cp(CO) + H2 → RuH2(C2H5)Cp(CO) (Cp is cyclopentadienyl, C5H5)", "note": "Its own record has doubts.", "ωB97M-V": -24.6, "PW6B95-D3(BJ)": -13.1, "PBE0-D3(BJ)": -28.5, "r²SCAN-D4": -34.0}, {"member": "Ru(C2H5)Cp(CO) + H2O → RuH(C2H5)Cp(OH)(CO) (Cp is cyclopentadienyl, C5H5)", "note": "Its own record has doubts.", "ωB97M-V": 70.9, "PW6B95-D3(BJ)": 76.4, "PBE0-D3(BJ)": 72.8, "r²SCAN-D4": 44.9}, {"member": "Ru(C2H5)Cp(CO) + HBr → RuH(C2H5)CpBr(CO) (Cp is cyclopentadienyl, C5H5)", "note": "Its own record has doubts.", "ωB97M-V": -61.1, "PW6B95-D3(BJ)": -58.5, "PBE0-D3(BJ)": -64.5, "r²SCAN-D4": -75.1}, {"member": "Ru(C2H5)Cp(CO) + HCl → RuH(C2H5)CpCl(CO) (Cp is cyclopentadienyl, C5H5)", "note": "Its own record has doubts.", "ωB97M-V": -36.8, "PW6B95-D3(BJ)": -33.7, "PBE0-D3(BJ)": -39.0, "r²SCAN-D4": -54.1}, {"member": "Ru(C2H5)Cp(CO) + HF → RuH(C2H5)CpF(CO) (Cp is cyclopentadienyl, C5H5)", "note": "Its own record has doubts.", "ωB97M-V": 31.9, "PW6B95-D3(BJ)": 37.1, "PBE0-D3(BJ)": 36.8, "r²SCAN-D4": 4.0}, {"member": "Ru(C2H5)Cp(CO) + HI → RuH(C2H5)CpI(CO) (Cp is cyclopentadienyl, C5H5)", "note": "Its own record has doubts.", "ωB97M-V": -80.1, "PW6B95-D3(BJ)": -79.0, "PBE0-D3(BJ)": -86.1, "r²SCAN-D4": -91.4}, {"member": "Ru(C2H5)Cp(CO) + N2H4 → Ru(C2H5)(NH2)2Cp(CO) (Cp is cyclopentadienyl, C5H5)", "note": "Its own record has doubts.", "ωB97M-V": 5.1, "PW6B95-D3(BJ)": 2.6, "PBE0-D3(BJ)": 3.8, "r²SCAN-D4": -37.0}, {"member": "Ru(C2H5)Cp(CO) + NH3 → RuH(C2H5)(NH2)Cp(CO) (Cp is cyclopentadienyl, C5H5)", "note": "Its own record has doubts.", "ωB97M-V": 80.1, "PW6B95-D3(BJ)": 83.6, "PBE0-D3(BJ)": 75.7, "r²SCAN-D4": 52.9}, {"member": "Ru(C2H5)Cp(CO) + PH3 → RuH(C2H5)(PH2)Cp(CO) (Cp is cyclopentadienyl, C5H5)", "note": "Its own record has doubts.", "ωB97M-V": -35.4, "PW6B95-D3(BJ)": -30.5, "PBE0-D3(BJ)": -42.2, "r²SCAN-D4": -46.9}, {"member": "Ru(C2H5)Cp(CO) + Si2H6 → Ru(C2H5)(SiH3)2Cp(CO) (Cp is cyclopentadienyl, C5H5)", "note": "Its own record has doubts.", "ωB97M-V": -121.0, "PW6B95-D3(BJ)": -113.3, "PBE0-D3(BJ)": -116.9, "r²SCAN-D4": -112.6}, {"member": "Ru(C2H5)Cp(CO) + SiH2Cl2 → Ru(SiH2Cl)(C2H5)CpCl(CO) (Cp is cyclopentadienyl, C5H5)", "note": "Its own record has doubts.", "ωB97M-V": -37.3, "PW6B95-D3(BJ)": -40.4, "PBE0-D3(BJ)": -43.4, "r²SCAN-D4": -44.7}, {"member": "Ru(C2H5)Cp(CO) + SiH2Cl2 → RuH(SiHCl2)(C2H5)Cp(CO) (Cp is cyclopentadienyl, C5H5)", "note": "Its own record has doubts.", "ωB97M-V": -116.8, "PW6B95-D3(BJ)": -111.1, "PBE0-D3(BJ)": -123.8, "r²SCAN-D4": -124.7}, {"member": "Ru(C2H5)Cp(CO) + SiH4 → RuH(C2H5)(SiH3)Cp(CO) (Cp is cyclopentadienyl, C5H5)", "note": "Its own record has doubts.", "ωB97M-V": -86.6, "PW6B95-D3(BJ)": -81.1, "PBE0-D3(BJ)": -94.8, "r²SCAN-D4": -97.3}], "agreement": {"margin": 4.0, "all methods": {"on_each_member's_sign": {"agree": 15, "disagree": 1, "too_close_to_tell": 1}, "on_each_pair's_order": {"agree": 123, "disagree": 4, "too_close_to_tell": 9}}, "PW6B95-D3(BJ) against ωB97M-V": {"on_each_member's_sign": {"agree": 16, "disagree": 0, "too_close_to_tell": 1}, "on_each_pair's_order": {"agree": 126, "disagree": 0, "too_close_to_tell": 10}, "mean_difference": 3.74, "mean_absolute_difference_as_percent_of_the_mean_size": 6.8, "mean_absolute_difference_in_changes_between_members_as_percent_of_their_mean_size": 5.3}, "PBE0-D3(BJ) against ωB97M-V": {"on_each_member's_sign": {"agree": 16, "disagree": 0, "too_close_to_tell": 1}, "on_each_pair's_order": {"agree": 127, "disagree": 1, "too_close_to_tell": 8}, "mean_difference": -2.32, "mean_absolute_difference_as_percent_of_the_mean_size": 5.6, "mean_absolute_difference_in_changes_between_members_as_percent_of_their_mean_size": 5.2}, "r²SCAN-D4 against ωB97M-V": {"on_each_member's_sign": {"agree": 15, "disagree": 1, "too_close_to_tell": 1}, "on_each_pair's_order": {"agree": 125, "disagree": 2, "too_close_to_tell": 9}, "mean_difference": -16.5, "mean_absolute_difference_as_percent_of_the_mean_size": 25.9, "mean_absolute_difference_in_changes_between_members_as_percent_of_their_mean_size": 14.8}}}, {"quantity": "the enthalpy of the fastest path's highest saddle over the free reactants at 298 K, in kJ/mol", "methods_and_checks": ["Single points in def2-TZVPD in PySCF, on ωB97X-D3(BJ) structures (or in a few cases ωB97X-V's) that the learned potential OrbMol-v2 proposed, with harmonic thermal terms. Each is one reaction of free molecules in the gas, which was listed by rule, and the pair may react faster in another way. Against measurements on small molecules, ωB97M-V missed three of our five marks. Its reaction enthalpies are off by 7 kJ/mol on average (8%) in 27 cases with no transition metal, which passed, and by 20 (24%) in 14 with one, which missed. Its 16 rates of abstraction are off threefold on average, which passed. Its 12 other rates are off twentyfold, and their changes between like cases by 106%, which missed. The worst are its only two of transition metals: Ti(NMe2)4 with NH3 is ten million times too slow, for no known reason, and Fe(CO)4 with H2, which changes spin, 20,000 times too fast. Its 20 activation energies are off by 7 kJ/mol (42%), which missed. In that order CCSD(T), which lacks that Ti case, is off by 6%, 16%, elevenfold, eightfold and 21%. Four more cases have no calculated rate. Nearly all the rates are of silanes and germanes, and none is of Mo, W, Ru, Rh or Ir, nor of an exchange between centres, a silylation, an addition to an oxo or a transfer of O."], "members": [{"member": "Ru(C2H5)Cp(CO) + CH3CH2I → Ru(C2H5)2CpI(CO) (Cp is cyclopentadienyl, C5H5)", "note": "Its own record has doubts.", "ωB97M-V": 106.5, "PW6B95-D3(BJ)": 91.9, "PBE0-D3(BJ)": 93.4, "r²SCAN-D4": 80.2}, {"member": "Ru(C2H5)Cp(CO) + CH3OH → RuH(C2H5)(CH3O)Cp(CO) (Cp is cyclopentadienyl, C5H5)", "note": "Its own record has doubts.", "ωB97M-V": 94.4, "PW6B95-D3(BJ)": 95.2, "PBE0-D3(BJ)": 89.1, "r²SCAN-D4": 59.3}, {"member": "Ru(C2H5)Cp(CO) + CH4 → RuH(C2H5)(CH3)Cp(CO) (Cp is cyclopentadienyl, C5H5)", "note": "Its own record has doubts.", "ωB97M-V": 71.3, "PW6B95-D3(BJ)": 80.1, "PBE0-D3(BJ)": 67.5, "r²SCAN-D4": 59.1}, {"member": "Ru(C2H5)Cp(CO) + H2 → RuH2(C2H5)Cp(CO) (Cp is cyclopentadienyl, C5H5)", "note": "Its own record has doubts.", "ωB97M-V": 58.7, "PW6B95-D3(BJ)": 58.4, "PBE0-D3(BJ)": 58.1, "r²SCAN-D4": 54.9}, {"member": "Ru(C2H5)Cp(CO) + H2O → RuH(C2H5)Cp(OH)(CO) (Cp is cyclopentadienyl, C5H5)", "note": "Its own record has doubts.", "ωB97M-V": 104.6, "PW6B95-D3(BJ)": 105.7, "PBE0-D3(BJ)": 99.0, "r²SCAN-D4": 71.5}, {"member": "Ru(C2H5)Cp(CO) + HBr → RuH(C2H5)CpBr(CO) (Cp is cyclopentadienyl, C5H5)", "note": "Its own record has doubts.", "ωB97M-V": 23.6, "PW6B95-D3(BJ)": 24.7, "PBE0-D3(BJ)": 23.9, "r²SCAN-D4": 22.7}, {"member": "Ru(C2H5)Cp(CO) + HCl → RuH(C2H5)CpCl(CO) (Cp is cyclopentadienyl, C5H5)", "note": "Its own record has doubts.", "ωB97M-V": 27.8, "PW6B95-D3(BJ)": 30.2, "PBE0-D3(BJ)": 29.6, "r²SCAN-D4": 25.5}, {"member": "Ru(C2H5)Cp(CO) + HF → RuH(C2H5)CpF(CO) (Cp is cyclopentadienyl, C5H5)", "note": "Its own record has doubts.", "ωB97M-V": 86.3, "PW6B95-D3(BJ)": 88.0, "PBE0-D3(BJ)": 84.4, "r²SCAN-D4": 53.9}, {"member": "Ru(C2H5)Cp(CO) + HI → RuH(C2H5)CpI(CO) (Cp is cyclopentadienyl, C5H5)", "note": "Its own record has doubts.", "ωB97M-V": 18.3, "PW6B95-D3(BJ)": 16.6, "PBE0-D3(BJ)": 14.2, "r²SCAN-D4": 14.5}, {"member": "Ru(C2H5)Cp(CO) + NH3 → RuH(C2H5)(NH2)Cp(CO) (Cp is cyclopentadienyl, C5H5)", "note": "Its own record has doubts.", "ωB97M-V": 103.0, "PW6B95-D3(BJ)": 106.3, "PBE0-D3(BJ)": 96.3, "r²SCAN-D4": 76.8}, {"member": "Ru(C2H5)Cp(CO) + PH3 → RuH(C2H5)(PH2)Cp(CO) (Cp is cyclopentadienyl, C5H5)", "note": "Its own record has doubts.", "ωB97M-V": 5.3, "PW6B95-D3(BJ)": 3.1, "PBE0-D3(BJ)": -3.4, "r²SCAN-D4": -5.9}, {"member": "Ru(C2H5)Cp(CO) + Si2H6 → Ru(C2H5)(SiH3)2Cp(CO) (Cp is cyclopentadienyl, C5H5)", "note": "Its own record has doubts.", "ωB97M-V": 44.7, "PW6B95-D3(BJ)": 38.9, "PBE0-D3(BJ)": 38.1, "r²SCAN-D4": 38.2}, {"member": "Ru(C2H5)Cp(CO) + SiH2Cl2 → Ru(SiH2Cl)(C2H5)CpCl(CO) (Cp is cyclopentadienyl, C5H5)", "note": "Its own record has doubts.", "ωB97M-V": 14.2, "PW6B95-D3(BJ)": 10.5, "PBE0-D3(BJ)": 8.0, "r²SCAN-D4": 6.7}, {"member": "Ru(C2H5)Cp(CO) + SiH2Cl2 → RuH(SiHCl2)(C2H5)Cp(CO) (Cp is cyclopentadienyl, C5H5)", "note": "Its own record has doubts.", "ωB97M-V": 40.5, "PW6B95-D3(BJ)": 36.5, "PBE0-D3(BJ)": 38.1, "r²SCAN-D4": 36.5}, {"member": "Ru(C2H5)Cp(CO) + SiH4 → RuH(C2H5)(SiH3)Cp(CO) (Cp is cyclopentadienyl, C5H5)", "note": "Its own record has doubts.", "ωB97M-V": 47.0, "PW6B95-D3(BJ)": 45.8, "PBE0-D3(BJ)": 48.3, "r²SCAN-D4": 46.4}], "agreement": {"margin": 4.0, "all methods": {"on_each_member's_sign": {"agree": 14, "disagree": 1}, "on_each_pair's_order": {"agree": 94, "disagree": 2, "too_close_to_tell": 9}}, "PW6B95-D3(BJ) against ωB97M-V": {"on_each_member's_sign": {"agree": 14, "disagree": 0, "too_close_to_tell": 1}, "on_each_pair's_order": {"agree": 98, "disagree": 0, "too_close_to_tell": 7}, "mean_difference": -0.953, "mean_absolute_difference_as_percent_of_the_mean_size": 6.2, "mean_absolute_difference_in_changes_between_members_as_percent_of_their_mean_size": 13.1}, "PBE0-D3(BJ) against ωB97M-V": {"on_each_member's_sign": {"agree": 14, "disagree": 0, "too_close_to_tell": 1}, "on_each_pair's_order": {"agree": 100, "disagree": 0, "too_close_to_tell": 5}, "mean_difference": -4.11, "mean_absolute_difference_as_percent_of_the_mean_size": 8.1, "mean_absolute_difference_in_changes_between_members_as_percent_of_their_mean_size": 11.1}, "r²SCAN-D4 against ωB97M-V": {"on_each_member's_sign": {"agree": 14, "disagree": 1}, "on_each_pair's_order": {"agree": 96, "disagree": 1, "too_close_to_tell": 8}, "mean_difference": -13.7, "mean_absolute_difference_as_percent_of_the_mean_size": 24.3, "mean_absolute_difference_in_changes_between_members_as_percent_of_their_mean_size": 34.6}}}]}